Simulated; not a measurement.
{"film": "amorphous In–Ga–Zn oxide (In:Ga:Zn = 2:2:1)", "defect": "an added N₂ molecule", "series": "N₂ molecules in amorphous In–Ga–Zn oxide (In:Ga:Zn = 2:2:1), from site to site", "method": "Plane-wave PAW DFT in our DFT code, at the one k-point (¼, ¼, ¼) and at the film's own fixed lattice. r²SCAN found the structures, with the middle of a smooth cutoff at 330 eV in the searches and then at 540 eV. HSE06, DD-PBE0 and HISS are single points at those structures, at 510 eV. DD-PBE0 has 1/ε∞ = 0.278 of exact exchange, by the film's calculated ε∞, and HISS is a double range-separated hybrid. An even number of electrons was relaxed without spin, and then tested for a lower magnetic state in r²SCAN, but not in the hybrids. \"HSE06, relaxed\" is no single point, but has each structure converged again in HSE06. At each charge DFT relaxed starting structures about the site. Where a first round of those gave a form of the wanted sort, with an even number of electrons, a learned potential proposed more. The lowest form of that sort was taken, which needn't be the lowest in the cell. Where hops were searched, it then settled, step by step, into any lower minimum that it reaches with its charge kept, either over less than 0.2 eV or, if that minimum is no hop away, by a way no higher than its lowest hop. The film wasn't annealed about it. Only whole, neutral N₂ was searched. The first starts lay within about 3.5 Å of the chosen O, and were followed wherever they relaxed to. No dispersion correction was added, which would lower a molecule's energy in the film. Its turning and rattling are treated as harmonic vibrations, which is crude in a wide void. A formation energy counts from the free molecule at rest. The edges are from a 2×2×2 mesh through Γ. Electrons that spread over more than a quarter of the atoms are the band's, and give no value. Atoms' charges and spins, lengths and harmonic wavenumbers are r²SCAN's, the last with all but the defect's own atoms held. A free energy adds the ideal gases, those atoms' modes and an O₂'s spin states, less the chosen O's three modes for each O of the film that those atoms include or replace, and no other change in the film's vibrations or edges. To see whether the glass itself had relaxed, each of r²SCAN's forms was undone and relaxed, which can miss a gain. A form one hop away wasn't, and may include one. It's the end of a hop that was recorded, and others may end lower. In, Ga and Zn count as bonded to O, F or N within 2.65, 2.35 and 2.5 Å, and to Cl within 0.35 more. Two anions are bonded within 2.1 Å, or 2.3 with Cl. A metal's count of O leaves out an added O₂. Its bond to O is broken or made if it passes that length by 0.15 Å on both sides. Coordinates are in Å from the middle of the defect's anions, or from the O that has most of a lone hole, as are a form's distances to the chosen site and to other forms. The film's change leaves out any atom that is added or taken out, with its bonds.", "film's_making": "The film is modelled by 8 cubic, periodic and stoichiometric cells of 168 atoms, with no surface and no hydrogen of their own. A learned potential cooled each from a melt, at 10 K/ps from 1,900 to 700 K, at no pressure. r²SCAN relaxed the cells to zero pressure, though a cube keeps a shear stress of about 1 GPa, and aged them: it put a vacancy (neutral, and +2) or a proton at each O, or a hydride beside each metal atom, relaxed, undid that and relaxed again, and kept any form that was over 0.04 eV lower with no O–O or metal–metal bond. A wider search can still find lower ones. A sputtered or ALD film isn't made so, and its structure may differ.", "known_errors": "At 30 sites of ten such defects in three compositions, r²SCAN's search was repeated with up to twice the starts and other random shakes. Of their 55 forms, 51 kept their energy within 0.05 eV. The other four differed by 0.3 to 0.5 eV (20 to 35% of r²SCAN's mean gap), two each way, so a search can miss a lower form. In cells four times as large, relaxed again in r²SCAN at the lower cutoff and with no new search, 55 formation energies moved by 0.13 eV, and 39 levels by 0.12 (root mean squares; both about 9% of that gap). Those of charged added O, of two holes and of two trapped electrons moved by up to 0.5. At the same structures, 16 r²SCAN levels differed in VASP by 0.04 eV, and 47 formation energies by 0.08 (root mean squares; 3 and 6% of that gap).", "lab_check": "No energy or level of this defect in an amorphous film was compared with a measurement, so those and their trends with composition are unchecked.", "cell": {"atoms": "In28 Ga28 Zn14 O98", "side_Å": 12.9, "film's_density_g/cm³": 5.88}, "site": "cell 2, site 97, an O that was chosen beside its cell's widest void", "cell's_gap_eV": {"r²SCAN": 1.3, "HSE06": 2.39, "DD-PBE0": 3.36, "HISS": 3.34, "HSE06, relaxed": 2.47}, "charges": [{"charge": "0", "starting_structures": "27", "it_is": "an N₂ molecule", "bonds": ["N–N at 1.096 Å"], "its_anions": [{"atom": "N", "its_metals_(and_how_many_O_each_has)": "none", "Bader_charge_e": -0.08}, {"atom": "N", "its_metals_(and_how_many_O_each_has)": "none", "Bader_charge_e": -0.02}], "from_the_chosen_site_Å": 2.42, "film's_change": {"furthest_move": "O by 0.63 Å", "move_over_0.5_Å": "1 O", "bonds_made": "1 Ga–O"}, "atoms_within_3.5_Å_xyz": "N -0.34 -0.35 -0.25; N 0.34 0.35 0.25; O 0.18 2.20 -1.45; Zn 2.09 -1.60 -0.35; Ga -0.73 2.64 0.16; O -2.05 -0.95 1.65; O 0.71 -0.49 2.70; O 1.02 -1.94 -1.94; O -2.59 1.36 -0.47; O 3.04 -0.04 0.11; O -1.12 2.11 1.92; Ga -1.93 -2.41 0.48; O -0.24 -3.18 0.22; In -2.64 -0.07 -2.04; O -0.99 0.39 -3.22; Ga -0.99 -0.98 3.16; O -2.51 -2.08 -1.23", "its_own_atoms'_wavenumbers_cm⁻¹": [2365, 263, 242, 225, 211, 136], "formation_energy_eV": {"r²SCAN": 1.07, "HSE06": 1.47, "DD-PBE0": 1.43, "HISS": 1.34, "HSE06, relaxed": 1.46}, "to_add_for_a_free_energy_eV": {"against": "1 bar of N₂", "100 °C": 0.62}}], "note_on_the_runs": "A run of rough relaxations has up to four, with the time of all and the steps of the longest.", "run_times": ["rough r²SCAN relaxations of a search, in our DFT code, 8 runs (168 to 170 atoms): 59 to 970 s each on 4 vCPUs (AMD EPYC, Intel Xeon).", "relaxations with a learned potential, and not DFT (170 atoms): 7 s on one shared H100.", "r²SCAN relaxation and single point, in our DFT code, 3 runs (168 to 170 atoms): 152 to 324 s each on 8 vCPUs (AMD EPYC).", "single points in HSE06, DD-PBE0, HISS, with the search for lower states, in our DFT code (170 atoms): 43 s on one H100.", "HSE06 relaxation and single point, in our DFT code (170 atoms): 27 s on one H100.", "r²SCAN force constants by finite differences, in our DFT code, 2 runs (168 to 170 atoms): 277 to 840 s each on 8 vCPUs (Intel Xeon).", "the molecule N₂ in each method, with its modes, in our DFT code (2 atoms): 272 s on 8 vCPUs (Intel Xeon).", "rough r²SCAN relaxations of a search, in our DFT code (168 atoms): 40 s on 8 vCPUs (AMD EPYC).", "single points in HSE06, DD-PBE0, HISS, with the search for lower states, in our DFT code (168 atoms): 48 s on one H200.", "HSE06 relaxation and single point, in our DFT code (168 atoms): 29 s on one H200.", "single points in r²SCAN, HSE06, DD-PBE0, HISS, with the search for lower states, in our DFT code (168 atoms): 144 s on one H200.", "single points in HSE06, with the search for lower states, in our DFT code (168 atoms): 38 s on one H200."]}